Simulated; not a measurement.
{"material": "P-43m Cu₃TaTe₄(110) on Ia-3d Y₃Al₅O₁₂(110)", "family": "junctions of semiconductors and insulators", "design": {"substrate": "Y3Al5O12", "film": "Cu3TaTe4", "fit": 1}, "method": "One abrupt interface between two stoichiometric slabs in vacuum, at 0 K, with the film strained to the substrate. Indices are on the axes of each space group's standard setting. Each crystal was relaxed beforehand in r²SCAN+rVV10 in VASP. The learned potential PET-MAD ranked its faces and endings, and with D3 chose the arrangement, and but for magnetic metals and some other magnets set the film's thinning and inner displacements and each slab's far face, which DFT holds as they are. r²SCAN+rVV10 in our DFT code (PAW, 480 eV, dipole correction) relaxed up to 6 Å on each side of the interface, and the same atoms of each slab alone, for up to three pairs of endings. The values are those of the pair with the highest work of separation less the cost of its two cuts, which is the potential's less what the bare slabs gain in DFT. That pair's bare substrate is then looked up in a table, made once beforehand, of the slabs that this library's calculations relaxed for the same cut of that face. The lowest in the same cell and on the same k-mesh is taken, unless one on another mesh, or in a smaller cell that tiles this one, is clearly lower. Any with more paired anions is passed over. The table's slab is run as it stands, in this cell and on this k-mesh, and here it's 0.26 J/m² lower than the search's own. So the work of separation, the substrate's bare levels and the dipole are that slab's. The field that carries the joined cell's band edges to the interface is still fitted with the search's own slab. That pair's bare film is then compared, by its shape, with a table, made once beforehand, of the substrates that this library's calculations relaxed for the same cut of its face. Here the most like of them lies clearly above the lowest in a cell that tiles this one, of those with no more paired anions. So the film is also started from that lowest slab, strained to fit, and relaxed and run in the same way as the search's. It ends 0.13 J/m² lower, so the work of separation, the film's bare levels and the dipole are that film's. The field that carries the film's band edges to the interface in the joined cell is still fitted with the search's own film. Band edges are those of the unstrained bulk crystals in HSE06, plus any spin–orbit shift, lined up by the atoms' potentials in each slab's middle, and followed to the interface along any field there. The spin–orbit shifts of Y₃Al₅O₁₂ and Cu₃TaTe₄ are from r²SCAN in VASP.", "check_against_measurements": {"summary": "The valence offsets were compared with published measurements on 103 pairs, whatever face was measured, and the conduction offsets on 40, many of them derived from measured gaps. They were 0.91 and 0.93 eV off (root mean square). Half of the valence offsets were within 0.38 eV, but 19 missed by over 1 eV, and the worst by 3.9 eV. Sorted afterwards, those with a face that is said to be made neutral by a partly filled plane, or with a warning of a field, did no better than predicting no change, and those with a gap of over 6 eV were about 1.2 eV off. The work and the dipole are unchecked. About a fifth of the library was added after this comparison: most of its magnets, ordered alloys and semimetals, every crystal of over 24 atoms, and those with Pr, Nd or a noble gas.", "properties": {"valence offset": {"bar": "missed, with a mean error in a change of 0.92 eV, against a bar of 0.35 and 1.76 for predicting no change", "least_change_taken_as_resolved": "0.95 eV"}, "conduction offset": {"bar": "missed, with a mean error in a change of 0.70 eV, against a bar of 0.35 and 1.42 for predicting no change", "least_change_taken_as_resolved": "0.95 eV"}}}, "warnings": ["Only those faces of Y₃Al₅O₁₂ that have small cells were tried, so it may have one of lower energy.", "Nothing tests how far the two crystals would react in time, or whether this interface could be grown. Other faces, endings or oxygen contents can give very different values."], "caution": "Some of these results are doubtful; see the notes after them.", "substrate": {"formula": "Y3Al5O12", "space_group": "Ia-3d", "lattice_lengths_A": [11.98, 11.98, 11.98], "face": "(110)", "cells_in_the_ending": 1, "outer_planes_before_relaxing": "O, YAl at 0.4 Å, O₃ at 1.0 Å, Y₂Al₂O₄ at 1.6 Å (the cut goes through a plane of O₄, and leaves it partly filled, with O)", "on_the_relaxed_bare_face": "each element's outermost atom lies at a depth of 0.0 Å for O, 0.6 Å for Y and 0.7 Å for Al", "hse06_gap_eV": 6.25, "r2scan_rvv10_gap_without_spin_orbit_coupling_eV": 5.06, "spin_orbit_coupling_included": true, "bare_ionisation_energy_eV": 7.45, "bare_electron_affinity_eV": 1.2}, "film": {"formula": "Cu3TaTe4", "space_group": "P-43m", "lattice_lengths_A": [5.907, 5.907, 5.907], "face": "(110)", "cells_in_the_ending": 1, "outer_planes_before_relaxing": "CuTe, CuTaTe₂ at 2.2 Å (the cut goes through a plane of Cu₂Te₂, and leaves it partly filled, with CuTe)", "on_the_relaxed_bare_face": "each element's outermost atom lies at a depth of 0.0 Å for Te, 2.0 Å for Ta and 2.0 Å for Cu", "note": "The lattice lengths are the unstrained crystal's, and the bare levels the strained film's.", "hse06_gap_eV": 1.63, "r2scan_rvv10_gap_without_spin_orbit_coupling_eV": 1.26, "spin_orbit_coupling_included": true, "bare_ionisation_energy_eV": 5.71, "bare_electron_affinity_eV": 4.07}, "fit": "2 cells of Cu₃TaTe₄(110) on 1 of Y₃Al₅O₁₂(110), with [1-11] along [1-1-1], in 101.5 Å² and 296 atoms; the film is strained by +1.4% and +1.4% in the plane and −0.9% along its normal", "values": {"valence_offset_eV": 2.6, "conduction_offset_eV": -2.01, "work_of_separation_J_per_m2": 0.53, "shortest_distance_across_A": 1.89, "interface_dipole_eV": 0.86, "alignment": "straddling (type I), with the lower conduction edge in Cu₃TaTe₄ and the higher valence edge in Cu₃TaTe₄"}, "standard_errors": {}, "definitions": {"valence_offset_eV": "The film's valence edge less the substrate's.", "conduction_offset_eV": "The film's conduction edge less the substrate's.", "work_of_separation_J_per_m2": "The energy to part the interface into two relaxed slabs, with the film still strained.", "shortest_distance_across_A": "The shortest distance between an atom of the substrate and one of the film.", "interface_dipole_eV": "How far joining raises the film's levels against the substrate's, from where a common vacuum level puts them."}, "search": ["the learned potential PET-MAD, with D3's dispersion, relaxed 32 placings, and has a work of separation of 0.99 J/m² for this one, against its own bare slabs", "Y₃Al₅O₁₂ ends, before relaxing and in one cell of its face, in O, YAl at 0.4 Å, O₃ at 1.0 Å, Y₂Al₂O₄ at 1.6 Å (the cut goes through a plane of O₄, and leaves it partly filled, with O)", "Cu₃TaTe₄ ends, before relaxing and in one cell of its face, in CuTe, CuTaTe₂ at 2.2 Å (the cut goes through a plane of Cu₂Te₂, and leaves it partly filled, with CuTe)"], "other_endings": [], "bonding": "shortest distance across 1.89 Å (Cu–O, the film's atom first); contacts within 1.17 times their covalent radii and 0.7 Å of both atoms' shortest: Cu–O 3.0 per nm² at 1.89–2.26 Å, Te–Al 2.0 per nm² at 2.75–2.81 Å, Te–Y 2.0 per nm² at 3.01–3.08 Å", "structure": {"cell_A": [[10.375, 0.0, 0.0], [-3.458, 9.782, 0.0], [0.0, 0.0, 60.48]], "symbols": "O Y Al O O O Y Y Al Al O O O O O O O O Al Al Al Al O O O O O O O O Y Y Al Al O O O O Y Y Al Al O O O O Y Y Al Al O O O O O O O O Al Al Al Al O O O O O O O O Y Y Al Al O O O O Y Y Al Al O O O O Y Y Al Al O O O O O O O O Al Al Al Al O O O O O O O O Y Y Al Al O O O O Y Y Al Al O O O O Y Y Al Al O O O O O O O O Al Al Al Al O O O O O O O O Y Y Al Al O O O O Y Y Al Al O O O O Y Y Al Al O O O O O O O O Al Al Al Al O O O O O O O O Y Y Al Al O O O Y Al O Te Cu Cu Ta Te Te Te Cu Cu Te Cu Ta Te Te Te Cu Cu Te Cu Ta Te Te Te Cu Cu Te Cu Ta Te Te Te Cu Cu Te Cu Ta Te Te Te Cu Cu Te Cu Ta Te Te Cu Te Te Cu Cu Ta Te Te Te Cu Cu Te Cu Ta Te Te Te Cu Cu Te Cu Ta Te Te Te Cu Cu Te Cu Ta Te Te Te Cu Cu Te Cu Ta Te Te Te Cu Cu Te Cu Ta Te Te Cu Te", "substrate_atoms": 200, "positions_from_the_learned_potential_A": [[2.89, 2.3, 6.59], [6.27, 4.74, 6.94], [4.39, 2.21, 7.36], [6.03, 1.92, 6.69], [2.37, 5.06, 7.37], [-0.4, 4.88, 7.3], [1.13, 3.18, 7.46], [0.95, 6.58, 7.78], [4.17, 7.96, 7.99], [7.53, 1.71, 7.68], [9.15, 1.07, 7.58], [2.61, 8.51, 7.7], [7.46, 6.0, 8.04], [4.8, 3.78, 8.12], [4.73, 6.34, 7.93], [7.62, 3.45, 8.13], [0.26, 8.62, 8.66], [1.24, 1.22, 8.67], [10.16, 0.24, 8.88], [-1.57, 4.86, 8.72], [3.47, 4.93, 8.8], [1.76, 9.61, 8.92], [6.73, 1.01, 9.14], [5.3, 8.72, 9.05], [2.34, 3.56, 9.48], [-0.52, 6.25, 9.55], [-0.54, 3.62, 9.68], [2.37, 6.26, 9.65], [-2.57, 8.49, 9.74], [4.19, 1.4, 9.15], [6.21, 6.73, 9.78], [6.19, 3.14, 9.94], [2.49, 1.82, 9.71], [-0.86, 7.96, 9.81], [4.67, 4.9, 10.36], [7.5, 4.93, 10.38], [2.14, 9.02, 10.61], [9.82, 0.8, 10.59], [0.88, 4.87, 10.89], [7.76, 0.02, 11.03], [2.6, 7.35, 11.0], [9.49, 2.49, 10.95], [4.29, 7.56, 11.4], [7.8, 2.3, 11.42], [-0.49, 8.42, 11.52], [2.28, 1.38, 11.43], [4.28, 0.58, 12.03], [-2.61, 9.16, 11.95], [7.79, 5.51, 12.01], [4.31, 4.3, 11.97], [5.27, 2.79, 12.0], [6.8, 6.98, 12.03], [0.14, 3.12, 12.23], [1.59, 6.66, 12.23], [-0.89, 5.78, 12.37], [2.62, 4.0, 12.37], [5.65, 9.19, 12.9], [6.45, 0.59, 12.9], [6.92, 2.45, 13.06], [1.73, 2.45, 13.06], [5.19, 7.34, 13.06], [-0.0, 7.34, 13.06], [4.72, 5.48, 13.23], [7.38, 4.3, 13.23], [0.89, 8.89, 13.75], [0.84, 0.89, 13.75], [3.32, 1.77, 13.89], [-1.59, 8.01, 13.89], [8.51, 2.06, 14.06], [3.6, 7.72, 14.06], [-0.86, 4.28, 14.12], [2.59, 5.5, 14.12], [2.59, 9.17, 14.12], [9.51, 0.61, 14.12], [0.47, 6.26, 14.58], [1.26, 3.52, 14.58], [6.08, 7.16, 14.75], [6.02, 2.62, 14.75], [2.59, -0.0, 15.18], [6.05, 4.89, 15.18], [7.78, 7.34, 15.18], [4.32, 2.45, 15.18], [8.18, 5.67, 15.61], [3.92, 4.11, 15.61], [9.21, 0.08, 15.78], [2.9, 9.7, 15.78], [4.32, 7.95, 16.24], [7.78, 1.83, 16.24], [0.86, 3.06, 16.24], [0.86, 6.72, 16.24], [2.57, 6.26, 16.3], [-0.84, 3.52, 16.3], [4.02, 1.28, 16.47], [-2.29, 8.51, 16.47], [1.17, 1.36, 16.61], [0.56, 8.42, 16.61], [7.05, 3.83, 17.13], [5.05, 5.95, 17.13], [3.46, 4.89, 17.3], [5.19, -0.0, 17.3], [0.0, 0.0, 17.3], [-1.73, 4.89, 17.3], [-0.14, 5.95, 17.47], [1.87, 3.83, 17.47], [5.75, 8.42, 17.99], [6.35, 1.36, 17.99], [2.9, 8.51, 18.13], [9.21, 1.28, 18.13], [4.35, 3.52, 18.3], [7.75, 6.26, 18.3], [2.59, 1.83, 18.36], [-0.86, 7.95, 18.36], [6.05, 6.72, 18.36], [6.05, 3.06, 18.36], [-2.29, 9.7, 18.82], [4.02, 0.08, 18.82], [-1.26, 4.11, 18.99], [2.99, 5.67, 18.99], [4.32, 9.78, 19.42], [0.86, 4.89, 19.42], [-0.86, 2.45, 19.42], [2.59, 7.34, 19.42], [0.84, 2.62, 19.85], [0.89, 7.16, 19.85], [6.45, 3.52, 20.01], [5.65, 6.26, 20.01], [7.78, 5.5, 20.48], [4.32, 4.28, 20.48], [4.32, 0.61, 20.48], [-2.59, 9.17, 20.48], [-1.59, 7.72, 20.53], [3.32, 2.06, 20.53], [3.6, 8.01, 20.7], [8.51, 1.77, 20.7], [6.02, 0.89, 20.85], [6.08, 8.89, 20.85], [2.2, 4.3, 21.37], [-0.47, 5.48, 21.37], [-0.0, 7.34, 21.53], [5.19, 7.34, 21.53], [1.73, 2.45, 21.53], [6.92, 2.45, 21.53], [1.26, 0.59, 21.7], [0.47, 9.19, 21.7], [7.83, 4.0, 22.22], [4.29, 5.79, 22.2], [6.78, 6.67, 22.33], [5.32, 3.13, 22.32], [1.6, 6.98, 22.58], [0.14, 2.81, 22.56], [2.6, 9.13, 22.58], [9.5, 0.63, 22.6], [-0.84, 4.29, 22.62], [2.59, 5.51, 22.6], [7.37, 1.37, 23.04], [4.7, 8.42, 23.08], [2.61, 2.25, 23.21], [-0.91, 7.56, 23.19], [6.07, 4.88, 23.65], [-0.89, 9.78, 23.57], [4.31, 2.5, 23.61], [-2.59, 7.33, 23.6], [4.68, 0.8, 23.99], [-2.98, 8.98, 24.13], [2.35, 4.94, 24.24], [-0.51, 4.84, 24.26], [0.92, 3.11, 24.8], [1.01, 6.62, 24.94], [4.33, 7.93, 24.74], [7.77, 1.86, 24.68], [9.45, 1.32, 24.79], [2.63, 8.46, 24.87], [7.5, 6.2, 24.9], [4.73, 3.58, 24.9], [4.68, 6.24, 25.03], [7.49, 3.53, 25.04], [0.15, 8.77, 25.64], [1.62, 0.96, 25.7], [6.9, 9.77, 25.79], [-1.67, 4.89, 25.82], [3.52, 4.87, 25.87], [5.11, 0.12, 25.58], [6.72, 1.03, 25.87], [5.3, 8.7, 25.99], [2.56, 3.35, 26.28], [-0.65, 6.34, 26.43], [-0.51, 3.6, 26.5], [2.31, 6.05, 26.62], [-2.64, 8.45, 26.97], [4.44, 1.16, 26.94], [6.17, 6.52, 26.78], [6.1, 3.23, 26.91], [2.82, 1.74, 26.74], [-1.07, 7.95, 26.55], [4.77, 4.85, 27.22], [7.49, 4.93, 27.2], [9.8, 0.79, 27.45], [7.73, 0.16, 27.6], [9.43, 2.53, 27.74], [7.77, 2.25, 28.16], [4.81, 0.12, 53.89], [4.03, 2.41, 53.41], [7.48, 3.81, 51.71], [5.77, 1.37, 51.72], [4.86, 3.94, 51.65], [1.46, 6.26, 51.78], [1.41, 2.57, 49.74], [0.58, 5.04, 49.66], [4.0, 2.56, 49.63], [4.88, 0.11, 49.56], [4.03, 6.26, 47.58], [2.3, 3.83, 47.58], [1.42, 6.33, 47.58], [4.96, 3.84, 47.58], [4.87, 0.12, 45.59], [4.02, 2.58, 45.51], [0.56, 5.03, 45.51], [1.41, 2.56, 45.43], [7.48, 3.82, 43.45], [5.76, 1.38, 43.44], [4.88, 3.89, 43.44], [1.5, 6.28, 43.44], [1.41, 2.56, 41.46], [0.56, 5.03, 41.38], [4.02, 2.58, 41.37], [4.87, 0.12, 41.29], [4.03, 6.26, 39.31], [2.3, 3.83, 39.31], [1.42, 6.33, 39.31], [4.96, 3.84, 39.31], [4.87, 0.12, 37.32], [4.02, 2.58, 37.24], [0.56, 5.03, 37.23], [1.41, 2.56, 37.16], [7.48, 3.82, 35.17], [5.76, 1.38, 35.17], [4.88, 3.89, 35.17], [1.5, 6.28, 35.17], [1.44, 2.57, 33.25], [0.54, 5.01, 33.1], [4.06, 2.6, 33.08], [4.86, 0.12, 33.02], [3.92, 6.14, 31.35], [2.32, 3.82, 31.08], [1.32, 6.26, 30.85], [4.92, 3.77, 30.94], [1.93, 5.82, 28.43], [1.46, 2.44, 29.02], [8.27, 5.01, 53.89], [7.49, 7.3, 53.41], [0.56, 8.7, 51.71], [-1.15, 6.26, 51.72], [-2.05, 8.83, 51.65], [8.38, 1.37, 51.78], [4.87, 7.46, 49.74], [7.5, 0.15, 49.66], [7.46, 7.45, 49.63], [8.34, 5.0, 49.56], [0.57, 1.37, 47.58], [5.76, 8.72, 47.58], [8.34, 1.44, 47.58], [-1.96, 8.73, 47.58], [8.33, 5.01, 45.59], [7.47, 7.47, 45.51], [7.47, 0.14, 45.51], [4.87, 7.46, 45.43], [0.57, 8.71, 43.45], [-1.16, 6.28, 43.44], [-2.04, 8.78, 43.44], [8.42, 1.39, 43.44], [4.87, 7.45, 41.46], [7.47, 0.13, 41.38], [7.47, 7.47, 41.37], [8.33, 5.01, 41.29], [0.57, 1.37, 39.31], [5.76, 8.72, 39.31], [8.34, 1.44, 39.31], [-1.96, 8.73, 39.31], [8.33, 5.01, 37.32], [7.47, 7.47, 37.24], [7.47, 0.14, 37.23], [4.87, 7.46, 37.16], [0.57, 8.71, 35.17], [-1.16, 6.28, 35.17], [-2.04, 8.78, 35.17], [8.42, 1.39, 35.17], [4.86, 7.43, 33.35], [7.46, 0.08, 33.18], [7.44, 7.43, 33.14], [8.33, 5.0, 33.02], [0.59, 1.27, 31.16], [5.69, 8.69, 31.16], [8.35, 1.39, 31.15], [-2.02, 8.57, 30.92], [-3.2, 9.25, 28.8], [4.45, 7.42, 29.19]], "relaxed_positions_A": [[2.89, 2.3, 6.59], [6.27, 4.74, 6.94], [4.39, 2.21, 7.36], [6.03, 1.92, 6.69], [2.37, 5.06, 7.37], [-0.4, 4.88, 7.3], [1.13, 3.18, 7.46], [0.95, 6.58, 7.78], [4.17, 7.96, 7.99], [7.53, 1.71, 7.68], [9.15, 1.07, 7.58], [2.61, 8.51, 7.7], [7.46, 6.0, 8.04], [4.8, 3.78, 8.12], [4.73, 6.34, 7.93], [7.62, 3.45, 8.13], [0.26, 8.62, 8.66], [1.24, 1.22, 8.67], [10.16, 0.24, 8.88], [-1.57, 4.86, 8.72], [3.47, 4.93, 8.8], [1.76, 9.61, 8.92], [6.73, 1.01, 9.14], [5.3, 8.72, 9.05], [2.34, 3.56, 9.48], [-0.52, 6.25, 9.55], [-0.54, 3.62, 9.68], [2.37, 6.26, 9.65], [-2.57, 8.49, 9.74], [4.19, 1.4, 9.15], [6.21, 6.73, 9.78], [6.19, 3.14, 9.94], [2.49, 1.82, 9.71], [-0.86, 7.96, 9.81], [4.67, 4.9, 10.36], [7.5, 4.93, 10.38], [2.14, 9.02, 10.61], [9.82, 0.8, 10.59], [0.88, 4.87, 10.89], [7.76, 0.02, 11.03], [2.6, 7.35, 11.0], [9.49, 2.49, 10.95], [4.29, 7.56, 11.4], [7.8, 2.3, 11.42], [-0.49, 8.42, 11.52], [2.28, 1.38, 11.43], [4.28, 0.58, 12.03], [-2.61, 9.16, 11.95], [7.79, 5.51, 12.01], [4.31, 4.3, 11.97], [5.27, 2.79, 12.0], [6.8, 6.98, 12.03], [0.14, 3.12, 12.23], [1.59, 6.66, 12.23], [-0.89, 5.78, 12.37], [2.62, 4.0, 12.37], [5.65, 9.19, 12.9], [6.45, 0.59, 12.9], [6.92, 2.45, 13.06], [1.73, 2.45, 13.06], [5.19, 7.34, 13.06], [0.0, 7.34, 13.06], [4.72, 5.48, 13.23], [7.38, 4.3, 13.23], [0.89, 8.89, 13.75], [0.84, 0.89, 13.75], [3.32, 1.77, 13.89], [-1.59, 8.01, 13.89], [8.51, 2.06, 14.06], [3.6, 7.72, 14.06], [-0.86, 4.28, 14.12], [2.59, 5.5, 14.12], [2.59, 9.17, 14.12], [9.51, 0.61, 14.12], [0.47, 6.26, 14.58], [1.26, 3.52, 14.58], [6.08, 7.16, 14.75], [6.02, 2.62, 14.75], [2.59, 0.0, 15.18], [6.05, 4.89, 15.18], [7.78, 7.34, 15.18], [4.32, 2.45, 15.18], [8.18, 5.67, 15.61], [3.92, 4.11, 15.61], [9.21, 0.08, 15.78], [2.9, 9.7, 15.78], [4.32, 7.95, 16.24], [7.78, 1.83, 16.24], [0.86, 3.06, 16.24], [0.86, 6.72, 16.24], [2.57, 6.26, 16.3], [-0.84, 3.52, 16.3], [4.02, 1.28, 16.47], [-2.29, 8.51, 16.47], [1.17, 1.36, 16.61], [0.56, 8.42, 16.61], [7.05, 3.83, 17.13], [5.05, 5.95, 17.13], [3.46, 4.89, 17.3], [5.19, 0.0, 17.3], [0.0, 0.0, 17.3], [-1.73, 4.89, 17.3], [-0.14, 5.95, 17.47], [1.87, 3.83, 17.47], [5.75, 8.42, 17.99], [6.35, 1.36, 17.99], [2.9, 8.51, 18.13], [9.21, 1.28, 18.13], [4.35, 3.52, 18.3], [7.75, 6.26, 18.3], [2.59, 1.83, 18.36], [-0.86, 7.95, 18.36], [6.05, 6.72, 18.36], [6.05, 3.06, 18.36], [-2.29, 9.7, 18.82], [4.02, 0.08, 18.82], [-1.26, 4.11, 18.99], [2.99, 5.67, 18.99], [4.32, 9.78, 19.42], [0.86, 4.89, 19.42], [-0.86, 2.45, 19.42], [2.59, 7.34, 19.42], [0.84, 2.62, 19.85], [0.89, 7.16, 19.85], [6.45, 3.52, 20.01], [5.65, 6.26, 20.01], [7.78, 5.5, 20.48], [4.32, 4.28, 20.48], [4.32, 0.61, 20.48], [-2.59, 9.17, 20.48], [-1.59, 7.72, 20.53], [3.32, 2.06, 20.53], [3.6, 8.01, 20.7], [8.51, 1.77, 20.7], [6.02, 0.89, 20.85], [6.08, 8.89, 20.85], [2.2, 4.3, 21.37], [-0.47, 5.48, 21.37], [0.0, 7.34, 21.53], [5.19, 7.34, 21.53], [1.73, 2.45, 21.53], [6.92, 2.45, 21.53], [1.26, 0.59, 21.7], [0.47, 9.19, 21.7], [7.83, 4.0, 22.23], [4.29, 5.79, 22.21], [6.77, 6.67, 22.34], [5.32, 3.13, 22.33], [1.61, 6.98, 22.6], [0.14, 2.81, 22.56], [2.6, 9.13, 22.57], [9.5, 0.63, 22.59], [-0.84, 4.29, 22.62], [2.59, 5.51, 22.61], [7.37, 1.36, 23.04], [4.71, 8.41, 23.08], [2.61, 2.25, 23.22], [-0.91, 7.55, 23.19], [6.07, 4.88, 23.64], [-0.89, 9.77, 23.56], [4.3, 2.49, 23.61], [-2.59, 7.33, 23.61], [4.67, 0.8, 24.0], [-2.97, 8.97, 24.16], [2.35, 4.93, 24.25], [-0.5, 4.83, 24.26], [0.92, 3.1, 24.8], [1.01, 6.61, 24.96], [4.33, 7.93, 24.74], [7.77, 1.86, 24.67], [9.45, 1.32, 24.79], [2.63, 8.45, 24.9], [7.5, 6.19, 24.9], [4.73, 3.58, 24.91], [4.66, 6.24, 25.04], [7.49, 3.53, 25.04], [0.14, 8.77, 25.65], [1.61, 0.95, 25.73], [6.89, 9.78, 25.81], [-1.67, 4.88, 25.81], [3.52, 4.86, 25.87], [5.11, 0.11, 25.58], [6.72, 1.03, 25.85], [5.3, 8.69, 26.0], [2.57, 3.33, 26.29], [-0.66, 6.33, 26.42], [-0.51, 3.59, 26.51], [2.27, 5.99, 26.68], [-2.65, 8.42, 27.0], [4.44, 1.14, 26.95], [6.17, 6.48, 26.76], [6.09, 3.22, 26.9], [2.83, 1.71, 26.74], [-1.09, 7.94, 26.52], [4.76, 4.85, 27.24], [7.49, 4.91, 27.19], [9.79, 0.78, 27.47], [7.72, 0.15, 27.58], [9.41, 2.51, 27.72], [7.75, 2.23, 28.15], [4.85, 0.21, 53.94], [4.06, 2.5, 53.46], [7.52, 3.91, 51.76], [5.8, 1.47, 51.77], [4.9, 4.04, 51.7], [1.5, 6.36, 51.83], [1.44, 2.67, 49.78], [0.62, 5.14, 49.71], [4.04, 2.66, 49.67], [4.92, 0.21, 49.6], [4.06, 6.36, 47.63], [2.34, 3.93, 47.63], [1.45, 6.43, 47.63], [4.99, 3.93, 47.63], [4.9, 0.21, 45.64], [4.05, 2.68, 45.56], [0.59, 5.12, 45.56], [1.44, 2.66, 45.48], [7.52, 3.91, 43.49], [5.8, 1.48, 43.49], [4.91, 3.98, 43.49], [1.53, 6.38, 43.49], [1.45, 2.66, 41.5], [0.59, 5.12, 41.42], [4.05, 2.68, 41.42], [4.9, 0.22, 41.34], [4.06, 6.36, 39.36], [2.34, 3.93, 39.35], [1.45, 6.43, 39.35], [4.99, 3.93, 39.35], [4.9, 0.21, 37.37], [4.05, 2.68, 37.29], [0.59, 5.12, 37.28], [1.44, 2.66, 37.2], [7.52, 3.91, 35.22], [5.8, 1.48, 35.22], [4.91, 3.98, 35.21], [1.53, 6.38, 35.21], [1.46, 2.71, 33.3], [0.6, 5.16, 33.09], [4.05, 2.68, 33.14], [4.89, 0.21, 33.07], [3.98, 6.24, 31.39], [2.35, 3.91, 31.1], [1.42, 6.37, 30.86], [4.96, 3.86, 31.04], [1.91, 5.37, 28.43], [1.45, 2.59, 29.03], [8.3, 5.11, 53.94], [7.52, 7.39, 53.46], [0.6, 8.8, 51.76], [-1.11, 6.36, 51.77], [-2.02, 8.93, 51.7], [8.41, 1.47, 51.83], [4.9, 7.56, 49.78], [7.53, 0.25, 49.71], [7.5, 7.55, 49.67], [8.38, 5.1, 49.6], [0.6, 1.47, 47.63], [5.8, 8.82, 47.63], [8.37, 1.54, 47.63], [-1.92, 8.82, 47.63], [8.36, 5.11, 45.64], [7.51, 7.57, 45.56], [7.51, 0.23, 45.56], [4.9, 7.55, 45.48], [0.6, 8.81, 43.49], [-1.12, 6.37, 43.49], [-2.01, 8.87, 43.49], [8.45, 1.49, 43.49], [4.9, 7.55, 41.5], [7.51, 0.23, 41.42], [7.51, 7.57, 41.42], [8.36, 5.11, 41.34], [0.6, 1.47, 39.36], [5.8, 8.82, 39.35], [8.37, 1.54, 39.35], [-1.92, 8.82, 39.35], [8.36, 5.11, 37.37], [7.51, 7.57, 37.29], [7.51, 0.23, 37.28], [4.9, 7.55, 37.2], [0.6, 8.81, 35.22], [-1.12, 6.37, 35.22], [-2.01, 8.87, 35.21], [8.45, 1.49, 35.21], [4.93, 7.53, 33.39], [7.49, 0.18, 33.23], [7.52, 7.55, 33.14], [8.37, 5.1, 33.06], [0.6, 1.45, 31.22], [5.76, 8.85, 31.23], [8.36, 1.51, 31.2], [-1.96, 8.81, 30.98], [-3.37, 8.87, 28.81], [4.66, 7.47, 29.26]], "largest_force_eV_per_A": 0.063}, "notes_on_the_results": {"warnings": ["Y₃Al₅O₁₂'s bare levels, and so the dipole, are those of its partly filled plane, and may be far from a real surface's. So may the line-up, where the crystals hardly bond.", "Cu₃TaTe₄'s bare levels, and so the dipole, are those of its partly filled plane, and may be far from a real surface's. So may the line-up, where the crystals hardly bond.", "The joined cell has rearranged, moving an atom of Cu in Cu₃TaTe₄ by 3.2 Å, and another search could end elsewhere.", "Alone, the slab of Y₃Al₅O₁₂ has rearranged, moving an atom of O by 2.8 Å. Its bare levels are that slab's, and the work is measured against it.", "Alone, the slab of Cu₃TaTe₄ has rearranged, moving an atom of Cu by 3.1 Å. Its bare levels are that slab's, and the work is measured against it.", "The joined cell is the search's own, and wasn't started again from the lower bare slabs, so it may not be the lowest. A lower one would have a higher work, and could have another line-up and dipole.", "The comparison with measurements had each search's own bare slabs and joined cell, so it doesn't test a work that is found this way."]}, "run_times": ["structure search with the learned potential PET-MAD and D3 (296 atoms): 1,252 s on 16 vCPUs (AMD EPYC).", "r²SCAN+rVV10 potentials and edges of a bulk crystal in our DFT code, 2 runs (8 to 80 atoms): 8 to 13 s each on 16 vCPUs (AMD EPYC).", "HSE06 band edges of a bulk crystal in our DFT code (80 atoms): 28 s on 60 vCPUs (AMD EPYC).", "HSE06 band edges of a bulk crystal in our DFT code (8 atoms): 18 s on 16 vCPUs (AMD EPYC).", "r²SCAN+rVV10 relaxation of a slab in our DFT code, 3 runs (96 to 296 atoms): 176 to 3,335 s each on 16 vCPUs (Intel Xeon).", "r²SCAN+rVV10 single point of a slab in our DFT code, 3 runs (96 to 296 atoms): 86 to 562 s each on 16 vCPUs (Intel Xeon).", "r²SCAN+rVV10 single point of the table's slab in our DFT code (200 atoms): 101 s on 16 vCPUs (AMD EPYC).", "r²SCAN+rVV10 relaxation of the film that starts from the table's slab in our DFT code (96 atoms): 544 s on 16 vCPUs (Intel Xeon).", "r²SCAN+rVV10 single point of the film that starts from the table's slab in our DFT code (96 atoms): 77 s on 16 vCPUs (Intel Xeon).", "HSE06 band edges of Y₃Al₅O₁₂, at listed points and over the zone, in our DFT code (80 atoms): 61 s on 16 vCPUs (AMD EPYC).", "HSE06 band edges of Cu₃TaTe₄, at listed points and over the zone, in our DFT code (8 atoms): 28 s on 16 vCPUs (AMD EPYC)."]}